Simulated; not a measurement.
{"formula": "La13Gd3O24", "space_group": "P1", "property": "spontaneous polarisation and its reversal", "method": {"name": "r²SCAN, with a search for a non-polar structure from which the Berry phase could be followed, at 0 K", "program": "The DFT code, with our own scripts for that search", "known_error": "The search can miss a real ferroelectric, as in our tests it did NaNO₂, which reverses by turning its groups."}, "notes": ["The remaining notes are on the crystal's structure and ground state.", "The gap in r²SCAN is typically 20 to 30% too narrow, by our tests.", "r²SCAN can choose the wrong magnetic order, or give one to a crystal that really has none."], "caution": "The crystal's structure or ground state is in some doubt; see the notes after the results.", "values": {"spontaneous_polarisation_μC_per_cm2": null, "switching_barrier_upper_bound_meV_per_atom": null, "polar_well_depth_upper_bound_meV_per_atom": null, "ideal_switching_field_upper_bound_MV_per_cm": null}, "structure": {"cell": {"a": 9.745, "b": 9.745, "c": 9.749, "alpha": 109.39, "beta": 109.36, "gamma": 109.35}, "sites": [["La", "1a", 0, 0, 0], ["La", "1a", 0.0005, 0.5007, 0.4927], ["La", "1a", 0.2488, 0.7742, 0.0276], ["La", "1a", 0.2489, 0.2748, 0.5248], ["La", "1a", 0.2789, 0.0292, 0.8045], ["La", "1a", 0.4693, 0.7459, 0.7748], ["La", "1a", 0.4973, 0.0503, 0.551], ["La", "1a", 0.5256, 0.3094, 0.2746], ["La", "1a", 0.7203, 0.5273, 0.7506], ["La", "1a", 0.7492, 0.776, 0.5222], ["La", "1a", 0.7522, 0.2866, 0.0269], ["La", "1a", 0.7782, 0.0241, 0.3004], ["La", "1a", 0.9761, 0.2516, 0.7779], ["Gd", "1a", 0.0293, 0.8047, 0.2744], ["Gd", "1a", 0.2201, 0.5291, 0.2443], ["Gd", "1a", 0.5002, 0.5598, 0.0589], ["O", "1a", 0.0102, 0.0403, 0.2595], ["O", "1a", 0.0168, 0.0185, 0.7565], ["O", "1a", 0.0198, 0.2902, 0.5615], ["O", "1a", 0.2115, 0.7495, 0.7576], ["O", "1a", 0.2297, 0.509, 0.9939], ["O", "1a", 0.2297, 0.0236, 0.5431], ["O", "1a", 0.2631, 0.5182, 0.4894], ["O", "1a", 0.2766, 0.0447, 0.0642], ["O", "1a", 0.282, 0.7966, 0.2931], ["O", "1a", 0.4762, 0.5417, 0.2919], ["O", "1a", 0.4799, 0.2653, 0.489], ["O", "1a", 0.4875, 0.5051, 0.8005], ["O", "1a", 0.5063, 0.3136, 0.0145], ["O", "1a", 0.5165, 0.8081, 0.0539], ["O", "1a", 0.5218, 0.0123, 0.788], ["O", "1a", 0.7129, 0.0063, 0.5111], ["O", "1a", 0.7232, 0.7881, 0.768], ["O", "1a", 0.7372, 0.2401, 0.2523], ["O", "1a", 0.762, 0.313, 0.7924], ["O", "1a", 0.7763, 0.7546, 0.2736], ["O", "1a", 0.7856, 0.5458, 0.5358], ["O", "1a", 0.9806, 0.7382, 0.0068], ["O", "1a", 0.9862, 0.5534, 0.2656], ["O", "1a", 1.0008, 0.2607, 0.0472]], "relaxed_in": "r²SCAN", "starting_structure": "a guess, made by putting other elements into another crystal's structure, and relaxing or resizing it with learned potentials"}, "ground_state": {"method": "r²SCAN", "program": "dft", "energy_above_hull_meV_per_atom": 10, "magnetic_order": "ferrimagnetic", "kind_of_order_is_decided_in_this_method": false}, "notes_on_the_results": {"notes": ["No polarisation is given. It would be the change from a non-polar structure that lies halfway between the crystal and a copy with its whole polarisation reversed. No such structure was found in the crystal's own cell that the atoms could reach by moving directly, without colliding. A non-polar structure that leads to no such copy may still lie nearby. Each atom is taken straight to a nearby place of its kind in the reversed copy, so routes on which a group turns far, and most on which layers slide, aren't tried. Nor are those in which spins turn over, or electrons hop between atoms.", "The remaining notes are on the crystal's structure and ground state.", "The magnetic order is undecided, since the lowest states are too close to rank with confidence."]}}